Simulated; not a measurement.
{"formula": "TaSbO4", "space_group": "Pna2_1", "property": "Bader charges", "method": {"name": "r²SCAN, with Bader's analysis of the density", "program": "our DFT code", "known_error": "In our tests on over 100 crystals, our DFT code's and VASP's mean charges of an element differed by 0.01 e in the median, and by about 0.3 e at most, in perchlorates, where our DFT code's match a calculation with all the electrons."}, "notes": ["Sites are numbered by element in the order of the structure's list, and are given only where an element's atoms differ by 0.05 e or more.", "A Bader charge is not an oxidation state: in a salt it's usually smaller, and in an alloy it also counts how the atoms share the space.", "Our own script averages the atoms' charges, and gives any maximum of the density on a bond between two like atoms of a non-metal or metalloid to those atoms.", "The values leave out spin–orbit coupling.", "The remaining notes are on the crystal's structure and ground state.", "In a wide-gap oxide of Ti, V, Nb, Ta, Mo or W, the gap in r²SCAN is typically 0 to 15% below the measured edge of absorption, by our tests."], "structure": {"cell": {"a": 5.545, "b": 4.931, "c": 11.899}, "sites": [["Ta", "4a", 0.121, 0.0092, 0], ["Sb", "4a", 0.0324, 0.4514, 0.252], ["O", "4a", 0.0794, 0.7084, 0.4395], ["O", "4a", 0.1331, 0.2232, 0.5404], ["O", "4a", 0.1511, 0.8357, 0.8378], ["O", "4a", 0.174, 0.1658, 0.1486]], "relaxed_in": "r²SCAN", "starting_structure": "a guess, made by putting other elements into another crystal's structure, and relaxing or resizing it with learned potentials"}, "values": {"mean_charges_e": {"Ta": 3.05, "Sb": 2.04, "O": -1.27}, "charges_of_unlike_sites_e": {"O1": -1.27, "O2": -1.23, "O3": -1.3, "O4": -1.29}, "mean_basin_volumes_Å3": {"Ta": 9.1, "Sb": 18.6, "O": 13.4}}, "ground_state": {"method": "r²SCAN", "program": "our DFT code", "energy_above_hull_meV_per_atom": 0, "magnetic_order": "none"}, "run_times": {"this_property": ["Our DFT code, r²SCAN single point with Bader charges (24 atoms, 120 k-points): 58 s on 4 vCPUs (AMD EPYC)."]}}